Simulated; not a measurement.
{"material": "I4₁/amd YSi₂(103) on Pnma Sn₂S₃(001)", "family": "metals on semiconductors and insulators", "design": {"substrate": "Sn2S3", "film": "YSi2", "fit": 1}, "method": "One abrupt interface between two stoichiometric slabs in vacuum, at 0 K, with the film strained to the substrate. Indices are on the axes of each space group's standard setting. Each crystal was relaxed beforehand in r²SCAN+rVV10 in VASP. The learned potential PET-MAD ranked its faces and endings, and with D3 chose the arrangement, and but for magnetic metals and some other magnets set the film's thinning and inner displacements and each slab's far face, which DFT holds as they are. r²SCAN+rVV10 in our DFT code (PAW, 480 eV, dipole correction) relaxed up to 6 Å on each side of the interface, and the same atoms of each slab alone, for up to three pairs of endings. The values are those of the pair with the highest work of separation less the cost of its two cuts, which is the potential's less what the bare slabs gain in DFT. Band edges are those of the unstrained bulk crystals in HSE06, plus any spin–orbit shift from r²SCAN in VASP, lined up by the atoms' potentials in each slab's middle, and followed to the interface along any field there.", "check_against_measurements": {"summary": "The barriers were compared with published measurements on 249 pairs, whatever face was measured and with a pair's two barriers related by its measured gap, and were 0.45 eV off for electrons and 0.53 for holes (root mean square), with the largest misses on wide gaps. Their differences between two substrates under one metal beat predicting none, though for electrons only narrowly without the gaps of over 5 eV, but those between two metals on one substrate didn't: they were 0.44 eV off against 0.38, though 70% of those measured at 0.2 eV or more had the right sign. The works were compared with those of 62 pairs, mostly from liquid drops on ceramics or glass and then raised by 28% (the median by which the solid metals' calculated surface energies exceed their liquids' measured surface tensions), and were 0.76 J/m² too high on average, most of all on nitrides, SiC and diamond, and their differences were worse than predicting none (1.04 against 0.54 J/m²). The dipole is unchecked. Where two metals' barriers were calculated to differ by 0.65 eV or more, the measured difference was typically a third of that, so a ranking of metals is the calculation's, and may not hold in real contacts. The 25 electron barriers that were calculated at 0.6 eV or less, with 1.5 eV or more for holes, were 0.5 eV too low on average. About a fifth of the library was added after this comparison: most of its magnets, ordered alloys and semimetals, every crystal of over 24 atoms, and those with Pr, Nd or a noble gas. Eleven electron barriers with those metals, seven of them Cr's, were then 0.77 eV off, or 0.43 without Cr on BN, which was 2.2 eV too low. Three more were stopped unfinished.", "properties": {"electron barrier": {"bar": "missed, with an error in a change of substrate of 0.63 eV, against a bar of 0.40 and 1.31 for predicting no change", "least_change_taken_as_resolved": "0.65 eV"}, "hole barrier": {"bar": "missed, with an error in a change of substrate of 0.80 eV, against a bar of 0.40 and 1.71 for predicting no change", "least_change_taken_as_resolved": "0.8 eV"}}, "failed": {"a barrier's change between two metals on one substrate": "an error of 0.44 eV, against a bar of 0.40 and 0.38 for predicting no change", "work of separation": "an error in a change of 1.04 J/m², against a bar of 0.45 and 0.54 for predicting no change"}}, "known_limit": "Against measurements of liquid metals on crystals with a gap, this method's works of separation did worse than predicting no change. They are those of ideal, clean faces, and can be many times the measured ones, above all on diamond, SiC and nitrides.", "warnings": ["Nothing tests how far the two crystals would react in time, or whether this interface could be grown. Other faces, endings or oxygen contents can give very different values."], "caution": "Some of these results are doubtful; see the notes after them.", "substrate": {"formula": "Sn2S3", "space_group": "Pnma", "lattice_lengths_A": [8.954, 3.755, 14.103], "face": "(001)", "cells_in_the_ending": 1, "outer_planes_before_relaxing": "S, Sn at 0.6 Å, S at 1.5 Å, Sn at 2.3 Å", "on_the_relaxed_bare_face": "each element's outermost atom lies at a depth of 0.0 Å for S and 0.7 Å for Sn", "hse06_gap_eV": 1.22, "r2scan_rvv10_gap_without_spin_orbit_coupling_eV": 0.81, "spin_orbit_coupling_included": true, "bare_ionisation_energy_eV": 5.61, "bare_electron_affinity_eV": 4.39}, "film": {"formula": "YSi2", "space_group": "I4_1/amd", "lattice_lengths_A": [3.953, 3.953, 14.593], "face": "(103)", "cells_in_the_ending": 1, "outer_planes_before_relaxing": "Si, YSi at 0.8 Å, YSi at 1.6 Å, Si at 2.3 Å", "on_the_relaxed_bare_face": "each element's outermost atom lies at a depth of 0.0 Å for Si and 0.9 Å for Y", "note": "The lattice lengths are the unstrained crystal's, and the bare levels the strained film's.", "bare_work_function_eV": 4.32}, "fit": "2 cells of YSi₂(103) on 2 of Sn₂S₃(001), with [010] along [010], in 67.3 Å² and 128 atoms; the film is strained by −4.8% and −5.0% in the plane and +6.3% along its normal", "values": {"electron_barrier_eV": 0.23, "hole_barrier_eV": 1.0, "work_of_separation_J_per_m2": 0.7, "shortest_distance_across_A": 2.72, "interface_dipole_eV": -0.3}, "standard_errors": {"electron_barrier_eV": 0.2, "hole_barrier_eV": 0.2, "interface_dipole_eV": 0.2}, "definitions": {"electron_barrier_eV": "The substrate's conduction edge less the Fermi level.", "hole_barrier_eV": "The Fermi level less the substrate's valence edge.", "work_of_separation_J_per_m2": "The energy to part the interface into two relaxed slabs, with the film still strained.", "shortest_distance_across_A": "The shortest distance between an atom of the substrate and one of the film.", "interface_dipole_eV": "How far joining raises the film's levels against the substrate's, from where a common vacuum level puts them.", "standard_errors": "Rough allowances for tied endings, a field in a slab, charge in r²SCAN's bands or a semimetal's gap on the k-mesh. They aren't statistical, and leave out the method's own error."}, "search": ["the learned potential PET-MAD, with D3's dispersion, relaxed 32 placings, and has a work of separation of 0.81 J/m² for this one", "Sn₂S₃ ends, before relaxing and in one cell of its face, in S, Sn at 0.6 Å, S at 1.5 Å, Sn at 2.3 Å", "YSi₂ ends, before relaxing and in one cell of its face, in Si, YSi at 0.8 Å, YSi at 1.6 Å, Si at 2.3 Å"], "other_endings": [], "bonding": "shortest distance across 2.72 Å (Y–S, the film's atom first); contacts within 1.17 times their covalent radii and 0.7 Å of both atoms' shortest: Y–S 4.5 per nm² at 2.72–2.88 Å", "structure": {"cell_A": [[3.755, 0.0, 0.0], [0.0, 17.909, 0.0], [0.0, 0.0, 53.76]], "symbols": "S Sn S Sn S S Sn S Sn S S Sn S Sn S S Sn S Sn S S Sn S Sn S S Sn S Sn S S Sn S Sn S S Sn S Sn S S Sn S Sn S S Sn S Sn S S Sn S Sn S S Sn S Sn S S Sn S Sn S S Sn S Sn S S Sn S Sn S S Sn S Sn S Si Si Y Y Si Si Si Si Y Y Si Si Si Si Y Y Si Si Si Si Y Y Si Si Si Si Y Y Si Si Si Si Y Y Si Si Si Si Y Y Si Si Si Si Y Y Si Si", "substrate_atoms": 80, "positions_from_the_learned_potential_A": [[2.81, 7.04, 6.55], [0.94, 8.74, 7.27], [0.93, 4.22, 8.02], [2.81, 5.85, 8.76], [2.81, 1.44, 9.53], [0.94, 7.45, 9.56], [0.94, 3.03, 10.28], [2.82, 4.66, 11.05], [2.82, 0.17, 11.93], [0.94, 1.92, 12.55], [0.94, 6.39, 13.62], [2.82, 4.65, 14.23], [2.82, 0.18, 15.11], [0.94, 7.49, 15.88], [0.94, 3.02, 16.55], [2.82, 5.93, 16.66], [2.82, 1.46, 17.34], [0.94, 8.78, 18.11], [0.94, 4.31, 18.98], [2.82, 2.56, 19.6], [2.82, 7.04, 20.67], [0.94, 8.78, 21.29], [0.94, 4.3, 22.16], [2.82, 5.94, 22.93], [2.82, 1.45, 23.6], [0.94, 7.5, 23.71], [0.94, 3.01, 24.39], [2.82, 4.65, 25.16], [2.82, 0.17, 26.03], [0.94, 1.92, 26.65], [0.94, 6.39, 27.72], [2.82, 4.65, 28.34], [2.81, 0.22, 29.21], [0.94, 7.55, 29.95], [0.94, 3.02, 30.68], [2.82, 5.95, 30.8], [2.82, 1.41, 31.46], [0.94, 8.74, 32.26], [0.94, 4.66, 32.79], [2.82, 2.79, 33.66], [2.81, 16.0, 6.55], [0.94, 17.69, 7.27], [0.93, 13.17, 8.02], [2.81, 14.8, 8.76], [2.81, 10.4, 9.53], [0.94, 16.4, 9.56], [0.94, 11.98, 10.28], [2.82, 13.62, 11.05], [2.82, 9.12, 11.93], [0.94, 10.87, 12.55], [0.94, 15.35, 13.62], [2.82, 13.6, 14.23], [2.82, 9.13, 15.11], [0.94, 16.44, 15.88], [0.94, 11.98, 16.55], [2.82, 14.89, 16.66], [2.82, 10.42, 17.34], [0.94, 17.73, 18.11], [0.94, 13.26, 18.98], [2.82, 11.51, 19.6], [2.82, 15.99, 20.67], [0.94, 17.74, 21.29], [0.94, 13.25, 22.16], [2.82, 14.9, 22.93], [2.82, 10.41, 23.6], [0.94, 16.45, 23.71], [0.94, 11.97, 24.39], [2.82, 13.61, 25.16], [2.82, 9.12, 26.03], [0.94, 10.87, 26.65], [0.94, 15.35, 27.72], [2.82, 13.6, 28.34], [2.82, 9.17, 29.2], [0.94, 16.5, 29.96], [0.94, 11.98, 30.65], [2.81, 14.91, 30.79], [2.82, 10.36, 31.45], [0.94, 17.73, 32.28], [0.93, 13.5, 32.83], [2.82, 11.75, 33.56], [0.94, 16.98, 47.21], [0.94, 2.95, 46.75], [2.82, 14.9, 46.37], [2.82, 0.83, 45.67], [2.82, 3.78, 45.66], [0.94, 16.59, 44.94], [0.94, 14.43, 44.05], [0.94, 0.37, 43.37], [0.94, 3.34, 43.29], [2.82, 16.17, 42.48], [2.82, 1.25, 42.39], [0.94, 14.05, 41.75], [2.82, 2.98, 40.86], [0.94, 15.76, 40.2], [0.94, 0.86, 40.13], [2.82, 13.67, 39.29], [2.82, 16.71, 39.29], [2.81, 2.56, 38.54], [2.81, 0.46, 37.61], [0.94, 13.16, 36.89], [0.94, 16.15, 37.07], [0.94, 2.06, 35.69], [2.82, 14.15, 35.95], [2.82, 17.71, 35.42], [2.81, 8.03, 47.21], [2.82, 11.91, 46.75], [0.94, 5.95, 46.37], [0.94, 9.78, 45.67], [0.94, 12.74, 45.66], [2.81, 7.63, 44.94], [2.81, 5.47, 44.05], [2.82, 9.32, 43.37], [2.82, 12.29, 43.29], [0.94, 7.22, 42.48], [0.94, 10.2, 42.39], [2.82, 5.09, 41.75], [0.94, 11.93, 40.86], [2.82, 6.79, 40.2], [2.81, 9.79, 40.13], [0.94, 4.69, 39.3], [0.94, 7.69, 39.27], [0.93, 11.51, 38.55], [0.94, 9.35, 37.67], [2.81, 4.18, 36.89], [2.81, 7.18, 36.98], [2.82, 11.0, 36.14], [0.94, 5.15, 35.9], [0.93, 8.86, 35.39]], "relaxed_positions_A": [[2.81, 7.04, 6.55], [0.94, 8.74, 7.27], [0.93, 4.22, 8.02], [2.81, 5.85, 8.76], [2.81, 1.44, 9.53], [0.94, 7.45, 9.56], [0.94, 3.03, 10.28], [2.82, 4.66, 11.05], [2.82, 0.17, 11.93], [0.94, 1.92, 12.55], [0.94, 6.39, 13.62], [2.82, 4.65, 14.23], [2.82, 0.18, 15.11], [0.94, 7.49, 15.88], [0.94, 3.02, 16.55], [2.82, 5.93, 16.66], [2.82, 1.46, 17.34], [0.94, 8.78, 18.11], [0.94, 4.31, 18.98], [2.82, 2.56, 19.6], [2.82, 7.04, 20.67], [0.94, 8.78, 21.29], [0.94, 4.3, 22.16], [2.82, 5.94, 22.93], [2.82, 1.45, 23.6], [0.94, 7.5, 23.71], [0.94, 3.01, 24.39], [2.82, 4.65, 25.16], [2.82, 0.17, 26.03], [0.94, 1.92, 26.65], [0.94, 6.39, 27.72], [2.82, 4.65, 28.34], [2.82, 0.21, 29.18], [0.94, 7.54, 29.96], [0.94, 2.99, 30.68], [2.82, 5.94, 30.77], [2.82, 1.43, 31.45], [0.94, 8.72, 32.24], [0.94, 4.65, 32.93], [2.82, 2.77, 33.68], [2.81, 16.0, 6.55], [0.94, 17.69, 7.27], [0.93, 13.17, 8.02], [2.81, 14.8, 8.76], [2.81, 10.4, 9.53], [0.94, 16.4, 9.56], [0.94, 11.98, 10.28], [2.82, 13.62, 11.05], [2.82, 9.12, 11.93], [0.94, 10.87, 12.55], [0.94, 15.35, 13.62], [2.82, 13.6, 14.23], [2.82, 9.13, 15.11], [0.94, 16.44, 15.88], [0.94, 11.98, 16.55], [2.82, 14.89, 16.66], [2.82, 10.42, 17.34], [0.94, 17.73, 18.11], [0.94, 13.26, 18.98], [2.82, 11.51, 19.6], [2.82, 15.99, 20.67], [0.94, 17.74, 21.29], [0.94, 13.25, 22.16], [2.82, 14.9, 22.93], [2.82, 10.41, 23.6], [0.94, 16.45, 23.71], [0.94, 11.97, 24.39], [2.82, 13.61, 25.16], [2.82, 9.12, 26.03], [0.94, 10.87, 26.65], [0.94, 15.35, 27.72], [2.82, 13.6, 28.34], [2.82, 9.16, 29.18], [0.94, 16.5, 29.96], [0.94, 11.98, 30.65], [2.82, 14.9, 30.77], [2.82, 10.38, 31.44], [0.94, 17.72, 32.28], [0.94, 13.5, 32.86], [2.82, 11.74, 33.58], [0.93, 16.98, 47.22], [0.94, 2.96, 46.76], [2.81, 14.91, 46.38], [2.81, 0.83, 45.68], [2.81, 3.79, 45.67], [0.93, 16.59, 44.95], [0.94, 14.43, 44.06], [0.94, 0.37, 43.38], [0.94, 3.34, 43.3], [2.81, 16.17, 42.49], [2.82, 1.25, 42.4], [0.94, 14.05, 41.76], [2.81, 2.98, 40.87], [0.94, 15.75, 40.2], [0.94, 0.86, 40.14], [2.81, 13.68, 39.29], [2.81, 16.71, 39.26], [2.81, 2.57, 38.51], [2.81, 0.46, 37.57], [0.94, 13.17, 36.89], [0.94, 16.15, 37.04], [0.94, 2.07, 35.75], [2.81, 14.12, 35.9], [2.81, 17.71, 35.39], [2.81, 8.03, 47.22], [2.82, 11.91, 46.76], [0.94, 5.95, 46.38], [0.94, 9.78, 45.68], [0.94, 12.74, 45.67], [2.81, 7.63, 44.95], [2.81, 5.48, 44.06], [2.82, 9.32, 43.38], [2.81, 12.3, 43.3], [0.94, 7.22, 42.49], [0.94, 10.2, 42.4], [2.81, 5.1, 41.76], [0.94, 11.93, 40.87], [2.81, 6.77, 40.21], [2.81, 9.78, 40.17], [0.94, 4.69, 39.29], [0.94, 7.69, 39.27], [0.94, 11.52, 38.55], [0.94, 9.36, 37.68], [2.82, 4.19, 36.85], [2.81, 7.18, 37.03], [2.81, 10.99, 36.2], [0.94, 5.16, 35.86], [0.94, 8.86, 35.44]], "largest_force_eV_per_A": 0.053}, "notes_on_the_results": {"warnings": ["The Fermi level has reached r²SCAN's own conduction band, whose carriers hold it back, so the barriers are less sure. The edges are read just behind the relaxed atoms."]}, "run_times": ["structure search with the learned potential PET-MAD and D3 (128 atoms): 197 s on 16 vCPUs (Intel Xeon).", "r²SCAN+rVV10 potentials and edges of a bulk crystal in our DFT code (20 atoms): 20 s on 16 vCPUs (AMD EPYC).", "HSE06 band edges of a bulk crystal in our DFT code (20 atoms): 7 s on 60 vCPUs (AMD EPYC).", "r²SCAN+rVV10 relaxation of a slab in our DFT code, 3 runs (48 to 128 atoms): 151 to 598 s each on 16 vCPUs (Intel Xeon).", "r²SCAN+rVV10 single point of a slab in our DFT code, 3 runs (48 to 128 atoms): 28 to 189 s each on 16 vCPUs (AMD EPYC, Intel Xeon)."]}